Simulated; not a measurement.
{"series": "On oxides, a metal atom takes 3 Cl and then 2 CH₃CN", "what_changes": "the surface", "about": "These values are gathered from the members' own records, and the series may have further members that aren't given here. A pair of members is compared in the methods that have both. The methods disagree on it if two put it in opposite orders, each by more than any stated margin, and it's otherwise too close to tell if one is within that margin. Signs are counted likewise. A percentage is null where the mean size is within the margin. Agreement between methods doesn't show that they're right.", "quantities": [{"quantity": "the energy to take up the last ligand, in eV", "methods_and_checks": ["A model of a step in thermal atomic layer etching. Materials and reagents are varied systematically, so this pair needn't be a known or workable etch. Each value is the energy of its equation's right side less the left, so a large positive one is a very unfavourable step. What isn't in square brackets is a gas. Each gas is the one written molecule, though some would condense or form dimers, as those of Al and Ga do strongly. Plane-wave PAW DFT, with no zero-point terms. Learned potentials proposed the structures, r²SCAN+rVV10 converged them, and any other method is a single point on those. RPBE has no dispersion term, so can put a state that dispersion binds, as it does a large adsorbed molecule, far too high. This sort of step hasn't been checked against measurements on surfaces. With two or more ligands on the atom, one search alone can miss a far lower form. "], "members": [{"member": "bare bixbyite In₂O₃(111)", "note": "No reliable value was found."}, {"member": "bare bixbyite Y₂O₃(111)", "note": "[Y with 3 Cl and 1 CH₃CN, 3 H] + CH₃CN → [Y with 3 Cl and 2 CH₃CN, 3 H]. With 3 Cl and 1 CH₃CN, 1 Cl lies under the surface, and no way there was calculated. So that state's energy isn't that of binding on top. With 3 Cl and 1 CH₃CN, 2 of the surface's own O have changed site. That state's energy includes this, on which the methods can differ much. With 3 Cl and 2 CH₃CN, 1 Cl lies under the surface, and no way there was calculated. So that state's energy isn't that of binding on top. With 3 Cl and 2 CH₃CN, 2 of the surface's own O have changed site. That state's energy includes this, on which the methods can differ much. By a learned potential, the surface with 3 Cl and 2 CH₃CN on its Y atom and 3 H on its O atoms is metastable by about 1.1 eV.", "r²SCAN+rVV10": -0.37, "HSE06-D3(BJ)": -0.38, "rev-vdW-DF2": -0.31, "ωB97M-V": -0.4}, {"member": "bare α-Al₂O₃(0001)", "note": "[Al with 3 Cl and 1 CH₃CN, 3 H] + CH₃CN → [Al with 3 Cl and 2 CH₃CN, 3 H]. With 3 Cl and 1 CH₃CN, the Al atom has moved 4.5 Å from its site, and is already partly removed. With 3 Cl and 1 CH₃CN, a ligand is mainly bonded to a neighbouring Al atom. In r²SCAN+rVV10 the first CH₃CN's uptake costs 1.42 eV. So the state with one may be a forced one, or have a lower form, which makes the second's uptake look stronger. With 3 Cl and 2 CH₃CN, the Al atom has moved 7.0 Å from its site, and is already partly removed. By a learned potential, the surface with 3 Cl and 2 CH₃CN on its Al atom and 3 H on its O atoms is metastable by about 2.9 eV. Its own record lists a doubt.", "r²SCAN+rVV10": -0.69, "HSE06-D3(BJ)": -0.73, "rev-vdW-DF2": -0.55, "RPBE": -0.06, "ωB97M-V": -0.59}, {"member": "bare β-Ga₂O₃(010)", "note": "[Ga with 3 Cl and 1 CH₃CN, 3 H] + CH₃CN → [Ga with 3 Cl and 2 CH₃CN, 3 H]. With 3 Cl and 1 CH₃CN, 1 of the surface's own O has changed site. That state's energy includes this, on which the methods can differ much. With 3 Cl and 1 CH₃CN, the Ga atom has moved 2.8 Å from its site, and is already partly removed. With 3 Cl and 2 CH₃CN, 1 of the surface's own O has changed site. That state's energy includes this, on which the methods can differ much. With 3 Cl and 2 CH₃CN, the Ga atom has moved 2.8 Å from its site, and is already partly removed. By a learned potential, the surface with 3 Cl and 1 CH₃CN on its Ga atom and 3 H on its O atoms is metastable by about 1.2 eV. The whole face can rebuild to a lower form.", "r²SCAN+rVV10": -0.67, "HSE06-D3(BJ)": -0.57, "rev-vdW-DF2": -0.49, "RPBE": 0.39, "ωB97M-V": -0.7}]}, {"quantity": "the energy for the atom to leave with its ligands, in eV", "methods_and_checks": ["A model of a step in thermal atomic layer etching. Materials and reagents are varied systematically, so this pair needn't be a known or workable etch. Each value is the energy of its equation's right side less the left, so a large positive one is a very unfavourable step. What isn't in square brackets is a gas. Each gas is the one written molecule, though some would condense or form dimers, as those of Al and Ga do strongly. Plane-wave PAW DFT, with no zero-point terms. Learned potentials proposed the structures, r²SCAN+rVV10 converged them, and any other method is a single point on those. RPBE has no dispersion term, so can put a state that dispersion binds, as it does a large adsorbed molecule, far too high. This sort of step hasn't been checked against measurements on surfaces. With two or more ligands on the atom, one search alone can miss a far lower form. "], "members": [{"member": "bare bixbyite In₂O₃(111)", "note": "No reliable value was found."}, {"member": "bare bixbyite Y₂O₃(111)", "note": "[Y with 3 Cl and 2 CH₃CN, 3 H] → [vacancy, 3 H] + YCl₃(CH₃CN)₂. With 3 Cl and 2 CH₃CN, 1 Cl lies under the surface, and no way there was calculated. So that state's energy isn't that of binding on top. With 3 Cl and 2 CH₃CN, 2 of the surface's own O have changed site. That state's energy includes this, on which the methods can differ much. By a learned potential, the surface with 3 Cl and 2 CH₃CN on its Y atom and 3 H on its O atoms is metastable by about 1.1 eV.", "r²SCAN+rVV10": 6.07, "HSE06-D3(BJ)": 6.21, "rev-vdW-DF2": 5.38, "RPBE": 2.83, "ωB97M-V": 6.52}, {"member": "bare α-Al₂O₃(0001)", "note": "[Al with 3 Cl and 2 CH₃CN, 3 H] → [vacancy, 3 H] + AlCl₃(CH₃CN)₂. With 3 Cl and 2 CH₃CN, the Al atom has moved 7.0 Å from its site, and is already partly removed. By a learned potential, the surface with 3 Cl and 2 CH₃CN on its Al atom and 3 H on its O atoms is metastable by about 2.9 eV. Its own record lists a doubt.", "r²SCAN+rVV10": 3.17, "HSE06-D3(BJ)": 3.48, "rev-vdW-DF2": 2.81, "RPBE": 1.14, "ωB97M-V": 3.11}, {"member": "bare β-Ga₂O₃(010)", "note": "[Ga with 3 Cl and 2 CH₃CN, 3 H] → [vacancy, 3 H] + GaCl₃(CH₃CN)₂. With 3 Cl and 2 CH₃CN, 1 of the surface's own O has changed site. That state's energy includes this, on which the methods can differ much. With 3 Cl and 2 CH₃CN, the Ga atom has moved 2.8 Å from its site, and is already partly removed. Around the vacancy, 1 of the surface's own O has changed site. That state's energy includes this, on which the methods can differ much. By a learned potential, the surface with 3 Cl and 2 CH₃CN on its Ga atom and 3 H on its O atoms is metastable by about 1.1 eV. The whole face can rebuild to a lower form.", "r²SCAN+rVV10": 3.52, "HSE06-D3(BJ)": 3.52, "rev-vdW-DF2": 2.92, "RPBE": 0.75, "ωB97M-V": 3.48}], "agreement": {"margin": 0.03, "all methods but RPBE": {"on_each_member's_sign": {"agree": 3, "disagree": 0}, "on_each_pair's_order": {"agree": 3, "disagree": 0}}, "all methods": {"on_each_member's_sign": {"agree": 3, "disagree": 0}, "on_each_pair's_order": {"agree": 2, "disagree": 1}}, "HSE06-D3(BJ) against r²SCAN+rVV10": {"on_each_member's_sign": {"agree": 3, "disagree": 0}, "on_each_pair's_order": {"agree": 3, "disagree": 0}, "mean_difference": 0.15, "mean_absolute_difference_as_percent_of_the_mean_size": 3.5, "mean_absolute_difference_in_changes_between_members_as_percent_of_their_mean_size": 10.7}, "rev-vdW-DF2 against r²SCAN+rVV10": {"on_each_member's_sign": {"agree": 3, "disagree": 0}, "on_each_pair's_order": {"agree": 3, "disagree": 0}, "mean_difference": -0.55, "mean_absolute_difference_as_percent_of_the_mean_size": 12.9, "mean_absolute_difference_in_changes_between_members_as_percent_of_their_mean_size": 11.4}, "ωB97M-V against r²SCAN+rVV10": {"on_each_member's_sign": {"agree": 3, "disagree": 0}, "on_each_pair's_order": {"agree": 3, "disagree": 0}, "mean_difference": 0.117, "mean_absolute_difference_as_percent_of_the_mean_size": 4.3, "mean_absolute_difference_in_changes_between_members_as_percent_of_their_mean_size": 17.6}, "RPBE against r²SCAN+rVV10": {"on_each_member's_sign": {"agree": 3, "disagree": 0}, "on_each_pair's_order": {"agree": 2, "disagree": 1}, "mean_difference": -2.68, "mean_absolute_difference_as_percent_of_the_mean_size": 63.0, "mean_absolute_difference_in_changes_between_members_as_percent_of_their_mean_size": 41.7}}}, {"quantity": "the energy of the whole removal from this site, in eV", "methods_and_checks": ["A model of a step in thermal atomic layer etching. Materials and reagents are varied systematically, so this pair needn't be a known or workable etch. Each value is the energy of its equation's right side less the left, so a large positive one is a very unfavourable step. What isn't in square brackets is a gas. Each gas is the one written molecule, though some would condense or form dimers, as those of Al and Ga do strongly. Plane-wave PAW DFT, with no zero-point terms. Learned potentials proposed the structures, r²SCAN+rVV10 converged them, and any other method is a single point on those. RPBE has no dispersion term, so can put a state that dispersion binds, as it does a large adsorbed molecule, far too high. This sort of step hasn't been checked against measurements on surfaces. With two or more ligands on the atom, one search alone can miss a far lower form. "], "members": [{"member": "bare bixbyite In₂O₃(111)", "note": "[surface] + 3 HCl + 2 CH₃CN → [vacancy, 3 H] + InCl₃(CH₃CN)₂. Its own record lists a doubt.", "r²SCAN+rVV10": -2.79, "HSE06-D3(BJ)": -2.82, "rev-vdW-DF2": -2.5, "RPBE": -2.34, "ωB97M-V": -2.76}, {"member": "bare bixbyite Y₂O₃(111)", "note": "[surface] + 3 HCl + 2 CH₃CN → [vacancy, 3 H] + YCl₃(CH₃CN)₂.", "r²SCAN+rVV10": -2.48, "HSE06-D3(BJ)": -2.4, "rev-vdW-DF2": -2.22, "RPBE": -2.37, "ωB97M-V": -2.32}, {"member": "bare α-Al₂O₃(0001)", "note": "[surface] + 3 HCl + 2 CH₃CN → [vacancy, 3 H] + AlCl₃(CH₃CN)₂. Its own record lists a doubt.", "r²SCAN+rVV10": -3.13, "HSE06-D3(BJ)": -2.89, "rev-vdW-DF2": -2.77, "RPBE": -2.31, "ωB97M-V": -2.86}, {"member": "bare β-Ga₂O₃(010)", "note": "[surface] + 3 HCl + 2 CH₃CN → [vacancy, 3 H] + GaCl₃(CH₃CN)₂. Around the vacancy, 1 of the surface's own O has changed site. That state's energy includes this, on which the methods can differ much. The whole face can rebuild to a lower form.", "r²SCAN+rVV10": -5.13, "HSE06-D3(BJ)": -5.12, "rev-vdW-DF2": -4.71, "RPBE": -4.47, "ωB97M-V": -5.03}], "agreement": {"margin": 0.03, "all methods but RPBE": {"on_each_member's_sign": {"agree": 4, "disagree": 0}, "on_each_pair's_order": {"agree": 6, "disagree": 0}}, "all methods": {"on_each_member's_sign": {"agree": 4, "disagree": 0}, "on_each_pair's_order": {"agree": 3, "disagree": 1, "too_close_to_tell": 2}}, "HSE06-D3(BJ) against r²SCAN+rVV10": {"on_each_member's_sign": {"agree": 4, "disagree": 0}, "on_each_pair's_order": {"agree": 6, "disagree": 0}, "mean_difference": 0.075, "mean_absolute_difference_as_percent_of_the_mean_size": 2.7, "mean_absolute_difference_in_changes_between_members_as_percent_of_their_mean_size": 10.6}, "rev-vdW-DF2 against r²SCAN+rVV10": {"on_each_member's_sign": {"agree": 4, "disagree": 0}, "on_each_pair's_order": {"agree": 6, "disagree": 0}, "mean_difference": 0.332, "mean_absolute_difference_as_percent_of_the_mean_size": 9.8, "mean_absolute_difference_in_changes_between_members_as_percent_of_their_mean_size": 6.6}, "ωB97M-V against r²SCAN+rVV10": {"on_each_member's_sign": {"agree": 4, "disagree": 0}, "on_each_pair's_order": {"agree": 6, "disagree": 0}, "mean_difference": 0.14, "mean_absolute_difference_as_percent_of_the_mean_size": 4.1, "mean_absolute_difference_in_changes_between_members_as_percent_of_their_mean_size": 9.4}, "RPBE against r²SCAN+rVV10": {"on_each_member's_sign": {"agree": 4, "disagree": 0}, "on_each_pair's_order": {"agree": 3, "disagree": 1, "too_close_to_tell": 2}, "mean_difference": 0.51, "mean_absolute_difference_as_percent_of_the_mean_size": 15.1, "mean_absolute_difference_in_changes_between_members_as_percent_of_their_mean_size": 28.2}}}, {"quantity": "the energy of the whole removal from the bulk crystal, in eV", "methods_and_checks": ["A model of a step in thermal atomic layer etching. Materials and reagents are varied systematically, so this pair needn't be a known or workable etch. Each value is the energy of its equation's right side less the left, so a large positive one is a very unfavourable step. What isn't in square brackets is a gas. Each gas is the one written molecule, though some would condense or form dimers, as those of Al and Ga do strongly. Plane-wave PAW DFT, with no zero-point terms. Learned potentials proposed the structures, r²SCAN+rVV10 converged them, and any other method is a single point on those. RPBE has no dispersion term, so can put a state that dispersion binds, as it does a large adsorbed molecule, far too high. This sort of step hasn't been checked against measurements on surfaces. With two or more ligands on the atom, one search alone can miss a far lower form. "], "members": [{"member": "bare bixbyite In₂O₃(111)", "note": "[In's share of the crystal] + 3 HCl + 2 CH₃CN → InCl₃(CH₃CN)₂ + 1.5 H₂O. It doesn't depend on the face. Its own record lists a doubt.", "r²SCAN+rVV10": -1.56, "HSE06-D3(BJ)": -1.68, "rev-vdW-DF2": -1.57, "RPBE": -2.02, "ωB97M-V": -1.58}, {"member": "bare bixbyite Y₂O₃(111)", "note": "[Y's share of the crystal] + 3 HCl + 2 CH₃CN → YCl₃(CH₃CN)₂ + 1.5 H₂O. It doesn't depend on the face.", "r²SCAN+rVV10": -1.07, "HSE06-D3(BJ)": -1.0, "rev-vdW-DF2": -0.98, "RPBE": -1.49, "ωB97M-V": -0.95}, {"member": "bare α-Al₂O₃(0001)", "note": "[Al's share of the crystal] + 3 HCl + 2 CH₃CN → AlCl₃(CH₃CN)₂ + 1.5 H₂O. It doesn't depend on the face. Its own record lists a doubt.", "r²SCAN+rVV10": -0.21, "HSE06-D3(BJ)": -0.13, "rev-vdW-DF2": -0.21, "RPBE": -0.6, "ωB97M-V": -0.02}, {"member": "bare β-Ga₂O₃(010)", "note": "[Ga's share of the crystal] + 3 HCl + 2 CH₃CN → GaCl₃(CH₃CN)₂ + 1.5 H₂O. It doesn't depend on the face.", "r²SCAN+rVV10": -1.15, "HSE06-D3(BJ)": -1.24, "rev-vdW-DF2": -1.18, "RPBE": -1.55, "ωB97M-V": -1.1}], "agreement": {"margin": 0.03, "all methods but RPBE": {"on_each_member's_sign": {"agree": 3, "disagree": 0, "too_close_to_tell": 1}, "on_each_pair's_order": {"agree": 6, "disagree": 0}}, "all methods": {"on_each_member's_sign": {"agree": 3, "disagree": 0, "too_close_to_tell": 1}, "on_each_pair's_order": {"agree": 6, "disagree": 0}}, "HSE06-D3(BJ) against r²SCAN+rVV10": {"on_each_member's_sign": {"agree": 4, "disagree": 0}, "on_each_pair's_order": {"agree": 6, "disagree": 0}, "mean_difference": -0.015, "mean_absolute_difference_as_percent_of_the_mean_size": 9.0, "mean_absolute_difference_in_changes_between_members_as_percent_of_their_mean_size": 18.4}, "rev-vdW-DF2 against r²SCAN+rVV10": {"on_each_member's_sign": {"agree": 4, "disagree": 0}, "on_each_pair's_order": {"agree": 6, "disagree": 0}, "mean_difference": 0.0125, "mean_absolute_difference_as_percent_of_the_mean_size": 3.3, "mean_absolute_difference_in_changes_between_members_as_percent_of_their_mean_size": 9.0}, "ωB97M-V against r²SCAN+rVV10": {"on_each_member's_sign": {"agree": 3, "disagree": 0, "too_close_to_tell": 1}, "on_each_pair's_order": {"agree": 6, "disagree": 0}, "mean_difference": 0.085, "mean_absolute_difference_as_percent_of_the_mean_size": 9.5, "mean_absolute_difference_in_changes_between_members_as_percent_of_their_mean_size": 16.9}, "RPBE against r²SCAN+rVV10": {"on_each_member's_sign": {"agree": 4, "disagree": 0}, "on_each_pair's_order": {"agree": 6, "disagree": 0}, "mean_difference": -0.417, "mean_absolute_difference_as_percent_of_the_mean_size": 41.9, "mean_absolute_difference_in_changes_between_members_as_percent_of_their_mean_size": 5.6}}}]}